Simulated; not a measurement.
{"formula": "La6FeSn2S14", "space_group": "P3", "property": "orbital make-up of the electronic states", "method": {"name": "r²SCAN, with Löwdin's projections of the states", "program": "our DFT code", "known_error": "In our tests on 61 crystals, our DFT code and VASP agreed within 0.05 eV on a centre and 1 point on a share nine times in ten, but another choice of orbitals often changes a share by 10 to 60% of itself, and typically moves a centre by 0.1 eV, or by 0.3 for an early metal's d and 0.7 for a metal's p."}, "notes": ["Our DFT code projects the states on free atoms' orbitals, made orthogonal by Löwdin's method, and our own script averages over energy, so counts and shares are approximate.", "A shell's centre is the mean energy of the middle 80% of its filled states, over all its element's atoms, and its marks are the means around their 10% and 90% points. Its count includes its share of the bonds, so a formally empty shell has one too.", "Energies are from the valence-band top, and states are counted down to −12 eV, or −17 for La 5d, Sn 5s, Sn 5p and S 3p. A shell may have gaps between its marks, so its centre is a mean and needn't be a level. Weight in a distant band can pull a mark far out, and the centre too.", "The shares of the highest filled and the lowest empty state are means over any states that are degenerate with them. Those within 0.3 eV can differ, since a flatter band nearby can outweigh that state.", "The rest of the states lies in shells that aren't named, such as most elements' outer s, or in no orbital, as between the atoms. Most metals' empty p shells aren't projected on, so their neighbours' counts and shares take in part of that weight.", "The d shell of La is wide enough to take in part of the neighbours' states, so its weight in the filled states can be too high.", "The f shell of La is empty in the free atom, so its count is mixed in from other states, and its weight in the filled states depends much on the projection.", "r²SCAN puts the empty f levels of La too low, so their share of the lowest empty states can be too high.", "These states are calculated without spin–orbit coupling, which would split Sn 5p.", "The remaining notes are on the crystal's structure and ground state.", "r²SCAN can choose the wrong magnetic order, or give one to a crystal that really has none."], "caution": "The crystal's structure or ground state is in some doubt; see the notes after the results.", "values": {"filled_shells": {"La 5d": {"electrons_per_atom": 1.7, "centre_eV": null, "lower_mark_eV": null, "upper_mark_eV": -2.0}, "La 4f": {"electrons_per_atom": 0.2, "centre_eV": -2.28, "lower_mark_eV": -3.8, "upper_mark_eV": -1.3}, "Fe 3d": {"electrons_per_atom": 6.3, "centre_eV": -3.19, "lower_mark_eV": -4.6, "upper_mark_eV": -0.4}, "Sn 5s": {"electrons_per_atom": 1.1, "centre_eV": -9.25, "lower_mark_eV": -14.0, "upper_mark_eV": -6.4}, "Sn 5p": {"electrons_per_atom": 1.9, "centre_eV": null, "lower_mark_eV": null, "upper_mark_eV": -3.1}, "S 3p": {"electrons_per_atom": 4.7, "centre_eV": -2.95, "lower_mark_eV": -4.9, "upper_mark_eV": -1.6}}, "shares_within_0.3_eV_of_the_valence_band_top_percent": {"Fe 3d": 78, "S 3p": 12, "La 5d": 5, "La 4f": 3, "the rest": 2}, "shares_within_0.3_eV_of_the_conduction_band_bottom_percent": {"Fe 3d": 71, "S 3p": 10, "La 5d": 9, "La 4f": 6, "the rest": 4}, "shares_of_the_highest_filled_state_percent": {"Fe 3d": 76, "S 3p": 16, "La 5d": 4, "La 4f": 3, "the rest": 2}, "shares_of_the_lowest_empty_state_percent": {"Fe 3d": 69, "La 5d": 13, "S 3p": 8, "La 4f": 5, "Sn 5s": 1, "the rest": 4}, "other_spins_edge_below_the_valence_band_top_eV": 0.71, "other_spins_edge_above_the_conduction_band_bottom_eV": 0.58, "top_and_bottom_have_opposite_spins": false}, "structure": {"cell": {"a": 10.328, "c": 6.065}, "sites": [["La", "3d", 0.1347, 0.3548, 0], ["La", "3d", 0.3567, 0.2232, 0.5001], ["Fe", "1a", 0, 0, 0.2815], ["Sn", "1b", "1/3", "2/3", 0.4216], ["Sn", "1c", "2/3", "1/3", 0.927], ["S", "1b", "1/3", "2/3", 0.8097], ["S", "1c", "2/3", "1/3", 0.3145], ["S", "3d", 0.0914, 0.2419, 0.5124], ["S", "3d", 0.0912, 0.5741, 0.2573], ["S", "3d", 0.2408, 0.1472, 0.0477], ["S", "3d", 0.5145, 0.0913, 0.7628]], "relaxed_in": "r²SCAN", "starting_structure": "a guess, made by putting other elements into a known structure and scaling its cell"}, "ground_state": {"method": "r²SCAN", "program": "our DFT code", "energy_above_hull_meV_per_atom": 1, "magnetic_order": "ferromagnetic", "kind_of_order_is_decided_in_this_method": false}, "notes_on_the_results": {"notes": ["Part of La 5d lies far down, among the s bands, which pull its lower mark down to −12.5 eV, and can pull its centre too, which comes out at −4.24 eV, so neither is given as a value.", "Part of Sn 5p lies far down, among the s bands, which pull its lower mark down to −13.1 eV, and can pull its centre too, which comes out at −6.63 eV, so neither is given as a value.", "The remaining notes are on the crystal's structure and ground state.", "The magnetic order is undecided, since the lowest states are too close to rank with confidence.", "A distortion to a lower symmetry strains the crystal by up to 0.5% and shifts atoms by up to 0.05 Å, which is averaged out in the structure that is given.", "Without a U, the gap in r²SCAN of a compound with moments on an open d shell can be several times too narrow."]}, "run_times": {"this_property": ["Our DFT code, r²SCAN single point with density of states (23 atoms, 80 k-points, 441-point k-mesh for the density of states, spin-polarised): 19 min on 16 vCPUs (AMD EPYC)."]}}